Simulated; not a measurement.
{"material": "P6₃mc ZnO(11-20) on F-43m ZnS(100)", "family": "junctions of semiconductors and insulators", "design": {"substrate": "ZnS", "film": "ZnO", "fit": 1}, "method": "One abrupt interface between two stoichiometric slabs in vacuum, at 0 K, with the film strained to the substrate. Indices are on the axes of each space group's standard setting. Each crystal was relaxed beforehand in r²SCAN+rVV10 in VASP. The learned potential PET-MAD ranked its faces and endings, and with D3 chose the arrangement, and but for magnetic metals and some other magnets set the film's thinning and inner displacements and each slab's far face, which DFT holds as they are. r²SCAN+rVV10 in our DFT code (PAW, 480 eV, dipole correction) relaxed up to 6 Å on each side of the interface, and the same atoms of each slab alone, for up to three pairs of endings. The values are those of the pair with the highest work of separation less the cost of its two cuts, which is the potential's less what the bare slabs gain in DFT. Band edges are those of the unstrained bulk crystals in HSE06, plus any spin–orbit shift from r²SCAN in VASP, lined up by the atoms' potentials in each slab's middle, and followed to the interface along any field there.", "check_against_measurements": {"summary": "The valence offsets were compared with published measurements on 103 pairs, whatever face was measured, and the conduction offsets on 40, many of them derived from measured gaps. They were 0.91 and 0.93 eV off (root mean square). Half of the valence offsets were within 0.38 eV, but 19 missed by over 1 eV, and the worst by 3.9 eV. Sorted afterwards, those with a face that is said to be made neutral by a partly filled plane, or with a warning of a field, did no better than predicting no change, and those with a gap of over 6 eV were about 1.2 eV off. The work and the dipole are unchecked. About a fifth of the library was added after this comparison: most of its magnets, ordered alloys and semimetals, every crystal of over 24 atoms, and those with Pr, Nd or a noble gas.", "properties": {"valence offset": {"bar": "missed, with a mean error in a change of 0.92 eV, against a bar of 0.35 and 1.76 for predicting no change", "least_change_taken_as_resolved": "0.95 eV"}, "conduction offset": {"bar": "missed, with a mean error in a change of 0.70 eV, against a bar of 0.35 and 1.42 for predicting no change", "least_change_taken_as_resolved": "0.95 eV"}}}, "known_limit": "Our DFT code often warns that a k-mesh, which is shifted off Γ, lacks the crystal's symmetry. For 107 bulk crystals with that warning, the HSE06 gaps were within 0.1 eV of VASP's. Its effect on the slabs is untested.", "warnings": ["Nothing tests how far the two crystals would react in time, or whether this interface could be grown. Other faces, endings or oxygen contents can give very different values."], "caution": "Some of these results are doubtful; see the notes after them.", "substrate": {"formula": "ZnS", "space_group": "F-43m", "lattice_lengths_A": [5.37, 5.37, 5.37], "face": "(100)", "cells_in_the_ending": 2, "outer_planes_before_relaxing": "Zn, S₂ at 1.3 Å, Zn₂ at 2.7 Å", "on_the_relaxed_bare_face": "each element's outermost atom lies at a depth of 0.0 Å for Zn and 0.2 Å for S", "hse06_gap_eV": 3.4, "r2scan_rvv10_gap_without_spin_orbit_coupling_eV": 2.7, "spin_orbit_coupling_included": true, "bare_ionisation_energy_eV": 6.3, "bare_electron_affinity_eV": 2.9}, "film": {"formula": "ZnO", "space_group": "P6_3mc", "lattice_lengths_A": [3.232, 3.232, 5.202], "face": "(11-20)", "cells_in_the_ending": 1, "outer_planes_before_relaxing": "Zn₂O₂, Zn₂O₂ at 1.6 Å", "on_the_relaxed_bare_face": "each element's outermost atom lies at a depth of 0.0 Å for O and 0.2 Å for Zn", "note": "The lattice lengths are the unstrained crystal's, and the bare levels the strained film's.", "hse06_gap_eV": 2.52, "r2scan_rvv10_gap_without_spin_orbit_coupling_eV": 1.19, "spin_orbit_coupling_included": true, "bare_ionisation_energy_eV": 7.17, "bare_electron_affinity_eV": 4.65}, "fit": "1 cell of ZnO(11-20) on 2 of ZnS(100), with [1-100] along [001], in 28.8 Å² and 84 atoms; the film is strained by +3.2% and −4.1% in the plane and +0.8% along its normal", "values": {"valence_offset_eV": -0.46, "conduction_offset_eV": -1.35, "work_of_separation_J_per_m2": 1.41, "shortest_distance_across_A": 1.92, "interface_dipole_eV": 0.41, "alignment": "staggered (type II), with the lower conduction edge in ZnO and the higher valence edge in ZnS"}, "standard_errors": {}, "definitions": {"valence_offset_eV": "The film's valence edge less the substrate's.", "conduction_offset_eV": "The film's conduction edge less the substrate's.", "work_of_separation_J_per_m2": "The energy to part the interface into two relaxed slabs, with the film still strained.", "shortest_distance_across_A": "The shortest distance between an atom of the substrate and one of the film.", "interface_dipole_eV": "How far joining raises the film's levels against the substrate's, from where a common vacuum level puts them."}, "search": ["the learned potential PET-MAD, with D3's dispersion, relaxed 32 placings of 2 pairs of endings, and has a work of separation of 1.44 J/m² for this one", "ZnS(100) is made neutral by a partly filled outer plane, and ends, before relaxing and in 2 cells of its face, in Zn, S₂ at 1.3 Å, Zn₂ at 2.7 Å", "ZnO ends, before relaxing and in one cell of its face, in Zn₂O₂, Zn₂O₂ at 1.6 Å"], "other_endings": ["in the same DFT with ZnS ending in S, Zn₂ at 1.3 Å, S₂ at 2.7 Å, which ranks 0.58 J/m² behind: valence offset −0.21 eV, conduction offset −1.09 eV, dipole −1.12 eV and work of separation 1.12 J/m², with a bare ionisation energy of 8.09 eV for ZnS and O–Zn nearest across (its joined cell's furthest atom, of S, moved 0.47 Å)"], "bonding": "shortest distance across 1.92 Å (O–Zn, the film's atom first); contacts within 1.17 times their covalent radii and 0.7 Å of both atoms' shortest: O–Zn 3.5 per nm² at 1.92 Å, Zn–S 6.9 per nm² at 2.37–2.46 Å", "structure": {"cell_A": [[3.798, 3.798, 0.0], [-3.798, 3.798, 0.0], [0.0, 0.0, 53.76]], "symbols": "Zn S S Zn Zn S S Zn Zn S S Zn Zn S S Zn Zn S S Zn Zn S S Zn Zn S S Zn Zn Zn O O Zn Zn O O Zn Zn O O Zn Zn O O Zn Zn O O Zn Zn O O Zn Zn O O Zn Zn O O Zn Zn O O Zn Zn O O Zn Zn O O Zn Zn O O Zn Zn O O Zn Zn O O", "substrate_atoms": 28, "positions_from_the_learned_potential_A": [[1.89, 1.9, 7.05], [-0.21, 1.9, 7.25], [0.2, 5.7, 7.24], [3.8, 3.8, 8.63], [-0.0, 3.8, 8.63], [1.9, 3.78, 9.98], [-1.9, 3.82, 9.99], [1.9, 1.9, 11.34], [-1.9, 1.9, 11.32], [-0.0, 1.9, 12.67], [0.0, 5.7, 12.67], [-3.8, 3.8, 14.01], [0.0, 3.8, 14.01], [1.9, 3.8, 15.35], [-1.9, 3.8, 15.35], [1.9, 1.9, 16.69], [-1.9, 1.9, 16.69], [0.0, 1.9, 18.04], [0.0, 5.7, 18.04], [3.77, 3.79, 19.38], [0.03, 3.8, 19.38], [1.9, 3.81, 20.77], [-1.9, 3.79, 20.67], [-1.89, 5.62, 22.04], [-1.85, 1.98, 22.08], [0.02, 1.78, 23.44], [-0.01, 5.73, 23.36], [0.66, 3.78, 24.2], [0.76, 3.91, 46.48], [-2.1, 4.85, 46.48], [-0.32, 5.39, 46.71], [0.21, 2.13, 46.71], [-0.9, 2.02, 45.13], [-0.22, 6.51, 45.13], [-2.22, 3.49, 45.09], [2.12, 4.03, 45.08], [1.02, 3.95, 43.44], [-2.14, 4.59, 43.44], [-0.34, 5.38, 43.47], [0.22, 2.15, 43.47], [-0.86, 2.06, 41.84], [-0.25, 6.46, 41.84], [-2.25, 3.47, 41.84], [2.14, 4.06, 41.84], [1.04, 3.95, 40.21], [-2.15, 4.56, 40.21], [-0.35, 5.36, 40.21], [0.24, 2.16, 40.21], [-0.86, 2.06, 38.58], [-0.25, 6.46, 38.58], [-2.25, 3.47, 38.58], [2.14, 4.06, 38.58], [1.04, 3.95, 36.95], [-2.15, 4.56, 36.95], [-0.35, 5.36, 36.95], [0.24, 2.16, 36.95], [-0.86, 2.06, 35.32], [-0.25, 6.46, 35.32], [-2.25, 3.47, 35.32], [2.14, 4.06, 35.32], [1.04, 3.95, 33.69], [-2.15, 4.56, 33.69], [-0.35, 5.36, 33.69], [0.24, 2.16, 33.69], [-0.86, 2.06, 32.06], [-0.25, 6.46, 32.07], [-2.25, 3.47, 32.07], [2.14, 4.06, 32.06], [1.02, 3.95, 30.46], [-2.15, 4.58, 30.45], [-0.34, 5.38, 30.43], [0.23, 2.15, 30.44], [-0.89, 2.04, 28.84], [-0.24, 6.48, 28.81], [-2.24, 3.48, 28.83], [2.12, 4.04, 28.82], [0.94, 3.91, 27.26], [-2.12, 4.57, 27.17], [-0.33, 5.41, 27.15], [0.2, 2.09, 27.19], [-1.01, 1.94, 25.67], [-0.17, 6.6, 25.56], [-2.17, 3.44, 25.64], [2.0, 3.94, 25.57]], "relaxed_positions_A": [[1.89, 1.9, 7.05], [-0.21, 1.9, 7.25], [0.2, 5.7, 7.24], [3.8, 3.8, 8.63], [-0.0, 3.8, 8.63], [1.9, 3.78, 9.98], [-1.9, 3.82, 9.99], [1.9, 1.9, 11.34], [-1.9, 1.9, 11.32], [0.0, 1.9, 12.67], [0.0, 5.7, 12.67], [-3.8, 3.8, 14.01], [0.0, 3.8, 14.01], [1.9, 3.8, 15.35], [-1.9, 3.8, 15.35], [1.9, 1.9, 16.69], [-1.9, 1.9, 16.69], [0.0, 1.9, 18.04], [0.0, 5.7, 18.04], [3.76, 3.79, 19.38], [0.03, 3.8, 19.38], [1.9, 3.81, 20.77], [-1.9, 3.79, 20.66], [-1.89, 5.62, 22.04], [-1.84, 1.99, 22.09], [0.02, 1.77, 23.44], [-0.01, 5.72, 23.36], [0.66, 3.77, 24.22], [0.75, 3.92, 46.48], [-2.1, 4.86, 46.48], [-0.33, 5.4, 46.72], [0.21, 2.14, 46.72], [-0.91, 2.03, 45.13], [-0.22, 6.52, 45.13], [-2.23, 3.5, 45.09], [2.11, 4.04, 45.09], [1.01, 3.96, 43.45], [-2.15, 4.6, 43.45], [-0.35, 5.39, 43.48], [0.22, 2.16, 43.48], [-0.87, 2.07, 41.84], [-0.26, 6.47, 41.84], [-2.25, 3.48, 41.84], [2.13, 4.07, 41.84], [1.03, 3.97, 40.22], [-2.16, 4.58, 40.22], [-0.35, 5.37, 40.22], [0.24, 2.17, 40.22], [-0.87, 2.07, 38.59], [-0.26, 6.47, 38.59], [-2.25, 3.48, 38.59], [2.13, 4.07, 38.59], [1.03, 3.97, 36.96], [-2.16, 4.58, 36.96], [-0.35, 5.37, 36.96], [0.24, 2.17, 36.96], [-0.87, 2.07, 35.33], [-0.26, 6.47, 35.33], [-2.25, 3.48, 35.33], [2.13, 4.07, 35.33], [1.03, 3.97, 33.7], [-2.16, 4.58, 33.7], [-0.35, 5.37, 33.7], [0.24, 2.17, 33.7], [-0.87, 2.07, 32.07], [-0.26, 6.47, 32.07], [-2.25, 3.48, 32.07], [2.13, 4.07, 32.07], [1.02, 3.96, 30.46], [-2.15, 4.59, 30.45], [-0.35, 5.38, 30.44], [0.23, 2.16, 30.45], [-0.9, 2.05, 28.84], [-0.24, 6.49, 28.8], [-2.24, 3.48, 28.84], [2.11, 4.04, 28.83], [0.94, 3.92, 27.27], [-2.11, 4.58, 27.18], [-0.33, 5.42, 27.15], [0.2, 2.09, 27.2], [-1.01, 1.94, 25.67], [-0.17, 6.6, 25.55], [-2.16, 3.43, 25.66], [2.0, 3.94, 25.58]], "largest_force_eV_per_A": 0.026}, "notes_on_the_results": {"warnings": ["ZnS's bare levels, and so the dipole, are those of its partly filled plane, and may be far from a real surface's. So may the line-up, where the crystals hardly bond."]}, "run_times": ["structure search with the learned potential PET-MAD and D3 (84 atoms): 199 s on 16 vCPUs (AMD EPYC).", "r²SCAN+rVV10 potentials and edges of a bulk crystal in our DFT code, 2 runs (2 to 4 atoms): 4 s each on 16 vCPUs (AMD EPYC).", "HSE06 band edges of a bulk crystal in our DFT code, 2 runs (2 to 4 atoms): 9 to 13 s each on 16 vCPUs (Intel Xeon).", "r²SCAN+rVV10 relaxation of a slab in our DFT code, 5 runs (28 to 84 atoms): 16 to 142 s each on 16 vCPUs (AMD EPYC, Intel Xeon).", "r²SCAN+rVV10 single point of a slab in our DFT code, 5 runs (28 to 84 atoms): 16 to 68 s each on 16 vCPUs (AMD EPYC, Intel Xeon)."]}